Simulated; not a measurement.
{"what": "One F atom of 25 eV hits bare monoclinic HfO₂(-111), along the normal, as an ion from a plasma would", "aimed_at": "point 1 of an evenly scattered sequence", "series": "Other records change one of the energy, the projectile, the angle, the aim and the surface.", "method": "Born–Oppenheimer dynamics on r²SCAN forces from plane-wave PAW DFT in VASP, at a cutoff of 400 eV, with the PAW files O_GW_new, Hf_sv_GW and F_GW_new, the Γ point, Gaussian smearing of 0.08 eV and no dipole correction. Our script moved the atoms by velocity Verlet, with a varying time step. The slab was relaxed in r²SCAN, to forces of 0.03 eV/Å, and starts at rest, with no thermal or zero-point motion. The F arrives as a neutral atom with 25 eV far from the surface, and stands for an ion that has been neutralised on its way in. It starts spin-polarised, and the total spin is free to change. The atoms at the slab's back are on weak springs, with friction and a mass of at least 16 daltons, so that they take up the shock as a deep solid would. Atoms over 4.6 Å to the side of the first contact have a weaker friction, which takes up what would have spread sideways, unless the projectile has touched them or they're off their sites. Spin-polarised states are tried as atoms come loose. They're also tried every 70 steps while a bond is broken. From 271 fs on, up to 32 more trials come every four steps while a recoil of B, C, N, O, S, Se, Mo or W that has been torn from its bonds has no moment, or has come back with a high spin (when a lower one is tried), and up to 20 of them every ten steps while a bond is broken and there's no spin. A torn recoil counts as loose. If a trial's state is lower, and the atom or group that gains the moment is loose, that gets the difference back as motion, having been pulled back by too high a state. Otherwise the difference is lost. Whatever comes clear of the slab is taken out of the cell, and its energy is corrected for the rest of its way by calculating it and the slab apart. The run ends 60 fs after the last atom had 1 eV or was on its way out, or at a limit of time or steps. It goes on for up to 510 fs after the hardest collision while a halogen, or a projectile heavier than He, is driven in and most of the energy is potential, since it may then rebound. If a bond has changed, an atom other than H is over 2 Å from its place, or the slab has gained or lost an atom, it's then relaxed with its back held, which is a sudden quench.", "surface": "The slab was cut from the bulk crystal, with 3 trilayers, of which the lowest is held. Its back is bare and relaxed. For this impact it was thickened by 3.2 Å of its crystal. The cell is Hf₄₈O₉₆, over 131 Å², and 12.0 Å thick. Here only 27 atoms count as its back, and the rest are free.", "known_errors": "This is one trajectory, and no yield or mean. The first collision changes smoothly with the aim and the energy, but what leaves and what damage stays can change wholly with a shift of a few tenths of an Å, as a real surface's vibrations would bring. The surface is undamaged, where one under a plasma is soon disordered. The electrons stay in their ground state, so an ion's neutralisation energy and any heating of the electrons are left out. Along the part of its path that lies no more than 1 Å outside the slab, Lindhard and Scharff's formula puts the projectile's loss to them at 2.2 eV (9% of its energy), which is only a rough guide for so slow an atom, and ignores the slab's gap, which should lessen it. The usual cells' sizes and frictions were tested with the learned potential NEP89 and a ZBL repulsion, on 780 impacts of Ar at 25 to 75 eV on 13 surfaces, against cells of about 800 to 1,500 atoms, which for the amorphous ones were wider but no deeper. The projectile's fate was the same in 97%, and the energy that it kept differed by a mean 0.4% of the impact's. Where either cell lost an atom off its top, both lost as many in about 70%. The counts of broken bonds differed by 28% of their mean. This sort of impact hasn't been checked against measurements.", "depths": "Depths count down from the host's top, which is the highest atom of its own elements in the slab at rest, outside any loose molecule, and are negative above that. Bonds are judged by distance.", "first_atoms_near_the_line_of_flight_in_r²SCAN": [{"atom": "O", "depth_Å": 1.17, "off_the_line_by_Å": 0.8, "bonded_to": "3 Hf", "its_shortest_bond_Å": 2.07, "Bader_charge_e": -1.32}, {"atom": "Hf", "depth_Å": 1.18, "off_the_line_by_Å": 1.59, "bonded_to": "6 O", "its_shortest_bond_Å": 2.0, "Bader_charge_e": 2.62}, {"atom": "O", "depth_Å": 3.14, "off_the_line_by_Å": 1.78, "bonded_to": "3 Hf", "its_shortest_bond_Å": 2.0, "Bader_charge_e": -1.28}, {"atom": "O", "depth_Å": 5.07, "off_the_line_by_Å": 0.73, "bonded_to": "4 Hf", "its_shortest_bond_Å": 2.14, "Bader_charge_e": -1.36}], "outcome_in_r²SCAN": "The F stays, and once relaxed lies 2.5 Å beneath the host's top, bonded to 3 Hf (2.13 to 2.37 Å). Nothing leaves within 310 fs. Once relaxed, atoms of the slab that have moved by over 1 Å: 2 O (the deepest began 2.5 Å beneath the host's top), of which 1 took a like atom's place. The furthest move is 2.33 Å. Bonds between its remaining atoms that are broken: 3 Hf–O. New ones: 2 Hf–O (2.14 to 2.22 Å).", "the_trajectory_in_r²SCAN": {"fs": 310, "steps": 178, "the_projectile's_greatest_depth_Å": 2.93, "its_closest_approaches_Å": {"Hf": 1.58, "O": 1.24}, "greatest_kinetic_energy_of_one_of_the_slab's_atoms_eV": {"O": {"in_the_trajectory": 10.87, "from_a_head-on_collision_of_two_free_atoms": 24.82}, "Hf": {"in_the_trajectory": 1.23, "from_a_head-on_collision_of_two_free_atoms": 8.69}}, "where_the_energy_is_at_the_end_eV": {"the_motion_of_all_that_left": 0.0, "the_motion_of_all_that_stayed": 10.14, "potential_energy": 7.58, "taken_up_by_friction": 7.28, "lost_by_the_total's_error": 0.0}, "some_steps": {"columns": ["fs", "the projectile's depth, Å", "its kinetic energy, eV", "its nearest atom, Å", "the slab's kinetic energy, eV", "the potential energy, eV"], "rows": [[0.6, -2.46, 25.24, "O 3.37", 0.0, -0.24], [4.5, -1.83, 25.42, "O 2.94", 0.0, -0.43], [8.4, -1.2, 25.64, "O 2.50", 0.02, -0.66], [12.3, -0.57, 25.72, "O 1.92", 0.03, -0.77], [16.3, 0.06, 21.85, "O 1.41", 0.35, 2.78], [21.2, 0.66, 9.74, "O 1.29", 5.82, 9.46], [22.1, 0.74, 8.52, "O 1.34", 7.68, 8.78], [29.5, 1.23, 8.68, "Hf 1.83", 11.71, 4.58], [52.0, 2.21, 0.89, "O 2.28", 15.14, 8.9], [120.3, 2.92, 0.63, "Hf 1.87", 11.65, 11.48], [194.5, 2.72, 0.29, "Hf 2.10", 10.39, 10.78], [276.8, 2.51, 0.47, "Hf 2.13", 8.69, 9.71]]}}, "the_hardest_collision": {"about": "The step with the greatest force on the projectile, before anything had left. Its potential energy counts from the slab at rest and the projectile far away, and is a single point in each method on r²SCAN's structures.", "fs": 21.2, "depth_Å": 0.66, "nearest_atom": "O", "distance_Å": 1.29, "r²SCAN_force_eV_per_Å": 29.2, "the_projectile's_kinetic_energy_eV": 9.74, "potential_energy_eV": {"r²SCAN": 9.46, "r²SCAN+rVV10": 9.33, "PBEsol": 8.55, "RPBE": 10.12}, "the_methods'_spread": "1.57 eV, which is 6% of the impact's energy"}, "afterwards": {"about": "The slab was relaxed in r²SCAN to forces of 0.04 eV/Å, which can leave a few tenths of an eV of strain. The lasting energy is that of this slab over the untouched slab's and the free projectile's. The other methods' are single points on r²SCAN's structures.", "lasting_energy_eV (negative is downhill)": {"r²SCAN": -1.43, "r²SCAN+rVV10": -1.53, "PBEsol": -1.65, "RPBE": -1.19}, "methods_on_its_sign": "they agree", "starting_places_with_no_like_atom_within_1_Å": "1 O", "net_moment_before_and_after_μB": [0.0, 1.0], "the_projectile's_place": "-0.06 1.86 -2.47", "the_furthest_moves_of_over_1_Å": ["O from 0.24 2.26 -2.50 to 0.38 4.42 -1.64", "O from 0.60 4.69 -0.96 to 0.95 5.37 0.18"]}, "starting_structure": {"about": "36 atoms at and beneath the first contact, relaxed in r²SCAN. All places are in Cartesian Å, with x and y from the aim, and z from the host's top. The line of flight crosses x = y = 0 at z = 2.00.", "cell": [[11.87, 0.0, 0.0], [-4.945, 11.033, 0.0], [0.0, 0.0, 26.0]], "r²SCAN_gap_on_these_k-points_eV": 4.42, "atoms": ["O 0.83 2.14 0.00", "O -2.49 -2.45 -0.44", "O 3.78 1.22 -0.44", "O -1.90 1.15 -0.56", "O 3.71 -2.53 -0.56", "Hf -0.69 3.01 -0.90", "Hf -1.35 -4.34 -0.90", "Hf 4.92 -0.66 -0.90", "O -0.06 -2.66 -0.96", "O 0.60 4.69 -0.96", "O 0.72 -0.34 -1.17", "Hf -1.30 -0.92 -1.18", "Hf 1.92 1.33 -1.43", "Hf -4.34 -2.35 -1.43", "Hf 1.85 -2.13 -1.48", "Hf -3.76 1.55 -1.48", "O -3.33 -0.46 -1.97", "O 2.93 3.22 -1.97", "O 2.27 -4.14 -1.97", "O 3.08 -0.56 -2.18", "O -2.53 3.12 -2.18", "O 0.24 2.26 -2.50", "O -1.24 -1.28 -3.14", "O 1.46 -2.20 -3.54", "O -4.14 1.48 -3.54", "O 2.26 1.37 -3.76", "Hf -2.99 -0.39 -4.08", "O -1.72 1.22 -4.22", "Hf 2.77 -0.61 -4.30", "Hf -2.83 3.07 -4.30", "Hf 0.22 1.81 -4.49", "O -0.90 3.64 -4.62", "O -1.56 -3.72 -4.62", "Hf -0.30 -2.14 -4.77", "O 0.70 -0.19 -5.07", "O -1.97 -1.20 -5.65"]}, "run_times": ["r²SCAN relaxation in VASP (144 atoms): 2,528 s on 32 vCPUs (Intel Xeon).", "single points of a free atom or molecule in VASP, in several spin states (r²SCAN) (1 atoms): 80 s on 16 vCPUs (AMD EPYC).", "a leg of a r²SCAN trajectory in VASP, 13 runs (145 atoms): 4,038 to 9,084 s each on 32 vCPUs (AMD EPYC, Intel Xeon).", "r²SCAN relaxation in VASP, after an impact (145 atoms): 2,903 s on 32 vCPUs (Intel Xeon).", "single points in VASP (r²SCAN, r²SCAN+rVV10, PBEsol, RPBE), 3 runs (144 to 145 atoms): 574 to 1,230 s each on 32 vCPUs (Intel Xeon).", "single points of a free atom or molecule in VASP, in several spin states (r²SCAN, r²SCAN+rVV10, PBEsol, RPBE) (1 atoms): 267 s on 16 vCPUs (AMD EPYC).", "r²SCAN single point in VASP, with Bader's charges by critic2 (144 atoms): 340 s on 32 vCPUs (Intel Xeon)."]}